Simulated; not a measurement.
{"title": "Diffusion of I through TaC, as an interstitial", "series": ["I in conducting carbides, between the sites", "Light impurities in TaC, between the sites"], "method": "Plane-wave PAW DFT in VASP 6.6.1, in a neutral periodic cell of the ideal crystal, of fixed size, with no spin–orbit coupling. The supercells have no spin, though PBEsol tested the guest's main structures for a moment. The learned potentials PET-OMat-S 1.0 and PET-MAD-S 1.6 proposed structures and shaped the optimiser's steps, and give none of the values. r²SCAN relaxed them with quicker settings: a coarse 2×2×2 k-mesh, a smearing of 0.2 eV, a cutoff of 400 eV, and softer PAW datasets, some with fewer semicore shells. Those also gave the guest's force constants, by central differences with the host held still. Its final energies are single points at 500 eV, with the recommended or harder datasets, on a 5×5×5 mesh in the coarse mesh's density (Harris's energy), extrapolated from a smearing of 0.1 eV to none. For those each structure was given any symmetry that it had within 0.1 Å, and stretched to those datasets' lattice, which was relaxed at 800 eV. r²SCAN+rVV10, PBEsol and RPBE gave single points at those structures on the coarse mesh, stretched to each one's own lattice (for r²SCAN+rVV10 only to first order, by the pressure), and take r²SCAN's correction for the mesh and its force constants. Each relaxed its own gases and elements.", "search": "Between them the potentials found 21 forms and tried 181 paths. r²SCAN's runs on those that could matter numbered 24 for single points, 2 for relaxations and 1 for searches for saddles. Each new saddle that converged was followed down to its ends. Twenty random cases were searched again, harder and from another seed but with the same potentials. They gave no path that was over 0.02 eV (1%) lower. The guest may push out a host atom that stays near, but the crystal has no other defect. In a real film, grain boundaries are often much faster than the lattice.", "definitions": "A migration barrier is the highest saddle of the lowest path found on which the guest can travel without end in those directions, over its lowest form. Directions are on the conventional cell's three axes. The diffusivity is a lone interstitial's, from harmonic transition-state theory for each hop found, summed over the crystal's network of them. It counts only the guest's own vibrations, and leaves out the host's, tunnelling, recrossing, expansion, melting and changes of phase. The theory fails where a barrier is under a few kT, and an error of 0.1 eV is 0.75 decades at 400 °C. The activation energy and D₀ are those of the tangent to ln D against 1/kT. The permeability is the interstitials' steady flux times a film's thickness, with 1 bar of each named gas on one side and no guest on the other. It assumes a dilute solution, surfaces in equilibrium with the gases, and that no compound of the guest forms, so under a reactive gas it's only a coefficient, to be scaled down to the guest's real activity. A relaxation volume is the defect's swelling of the crystal at a fixed shape: the rise in the cell's pressure times its volume, over the bulk modulus for an even scaling of the perfect crystal. A free crystal's can differ much where the crystal is anisotropic or its atoms shift under pressure, and a small one even in sign. The strain energy is roughly what the even swelling would release, and hasn't been taken off.", "known_errors": "We found no sound measurement for this sort of guest and host, so these values are unchecked. In tests, a still finer mesh moved barriers by up to 0.04 eV (3%) in eight cases, harder datasets at 600 eV by up to 0.01 eV (1%) in six, and a self-consistent density by as much in five. The fine mesh's own correction can be 0.2 eV (about 10%), so the path that the coarse one chose may not be quite the lowest. The cell's size wasn't tested. Relaxation volumes come from the coarse mesh, and were up to 12% off for five interstitials, and probably about 20% for copper's vacancy, though one doubtful test gave 50%. A hop that seemed to lie well under the highest had only one single point, which can miss its top.", "doubts": ["Some of these results are doubtful; see the notes after them."], "host": {"name": "TaC", "structure": "rock salt", "space_group": "Fm-3m (225)", "r²SCAN lattice constants, Å": [4.467, 4.467, 4.467], "r²SCAN bulk modulus, under a uniform stretch with no relaxation, GPa": 339, "supercell": "128 sites, about 13 Å or more from their images", "formation energy, eV per atom": {"r²SCAN": -0.72, "r²SCAN+rVV10": -0.72, "PBEsol": -0.67, "RPBE": -0.64}, "r²SCAN mean Bader charges, e": {"Ta": 1.94, "C": -1.94}}, "traps": "In r²SCAN, the C vacancy binds this guest by 5.33 eV. In r²SCAN, the Ta vacancy binds this guest by 7.24 eV. With vacancies in equilibrium, r²SCAN has at most about 10^-35 of the guests as interstitials at 400 °C. So a measured diffusivity would be that much lower, unless the guest moves faster with vacancies, which wasn't calculated. Such traps lower the effective diffusivity, but not the steady permeation by interstitials.", "values": {"migration barrier in all three dimensions, eV": {"static": {"r²SCAN": 5.31, "r²SCAN+rVV10": 5.34, "PBEsol": 5.28, "RPBE": 5.03}, "with zero-point energies": {"r²SCAN": 5.3, "r²SCAN+rVV10": 5.34, "PBEsol": 5.27, "RPBE": 5.02}}, "agreement": "r²SCAN, r²SCAN+rVV10, PBEsol and RPBE put the lowest static barrier from 5.03 to 5.34 eV, a spread of 6% of r²SCAN's value.", "diffusivity": {"log₁₀ D, with D in m²/s": {"100 °C": {"r²SCAN": -78.7, "r²SCAN+rVV10": -79.2, "PBEsol": -78.3, "RPBE": -74.9}, "400 °C": {"r²SCAN": -46.8, "r²SCAN+rVV10": -47.0, "PBEsol": -46.5, "RPBE": -44.7}, "800 °C": {"r²SCAN": -32.0, "r²SCAN+rVV10": -32.1, "PBEsol": -31.8, "RPBE": -30.6}}, "activation energy at 400 °C, eV": {"r²SCAN": 5.31, "r²SCAN+rVV10": 5.34, "PBEsol": 5.28, "RPBE": 5.03}, "log₁₀ D₀ at 400 °C, with D₀ in m²/s": {"r²SCAN": -7.0, "r²SCAN+rVV10": -7.0, "PBEsol": -7.0, "RPBE": -7.0}}, "log₁₀ of the permeability, in atoms m⁻¹ s⁻¹": {"under I₂": {"100 °C": {"r²SCAN": -246.9, "r²SCAN+rVV10": -245.2, "PBEsol": -240.7, "RPBE": -240.6}, "400 °C": {"r²SCAN": -129.1, "r²SCAN+rVV10": -128.2, "PBEsol": -125.7, "RPBE": -125.7}, "800 °C": {"r²SCAN": -74.5, "r²SCAN+rVV10": -73.9, "PBEsol": -72.3, "RPBE": -72.3}}, "under HI and H₂": {"100 °C": {"r²SCAN": -248.6, "r²SCAN+rVV10": -246.8, "PBEsol": -242.4, "RPBE": -241.8}, "400 °C": {"r²SCAN": -130.3, "r²SCAN+rVV10": -129.3, "PBEsol": -126.9, "RPBE": -126.5}, "800 °C": {"r²SCAN": -75.4, "r²SCAN+rVV10": -74.7, "PBEsol": -73.2, "RPBE": -73.0}}}}, "the lowest form, in r²SCAN": {"form": "The guest is on a site of C, 0.22 Å from its centre. Site with no atom of its own within 0.7 Å: C (2.9 Å from the guest). An atom of C (2.9 Å from the guest) lies off the sites, or shares one. An atom of C (2.9 Å from the guest) lies off the sites, or shares one.", "guest's nearest atoms' distances, Å": {"Ta": [2.58, 2.58, 2.6, 2.6, 2.69, 2.69], "C": [2.93, 2.93, 3.08, 3.08, 3.08, 3.08, 3.26, 3.26, 3.27, 3.27, 3.27, 3.27]}, "guest's Bader charge, e": -0.56, "guest's Bader volume, Å³": 19.8, "quanta of the guest's vibrations, meV": [25, 28, 30], "relaxation volume, Å³": 33.4, "strain energy of the fixed cell, eV": 0.83, "atoms around the guest (x y z from it, Å)": "Ta -2.57 0.17 0.17; Ta 2.57 0.17 0.17; Ta 0.00 -2.56 0.46; Ta 0.00 0.46 -2.56; Ta 0.00 0.19 2.68; Ta 0.00 2.68 0.19; C 0.00 -2.49 -1.55; C 0.00 -1.55 -2.49; C 2.24 -2.11 0.19; C -2.24 0.19 -2.11; C 2.24 0.19 -2.11; C -2.24 -2.11 0.19; C 0.00 2.52 -2.07; C 0.00 -2.07 2.52; C 2.23 0.15 2.39; C -2.23 2.39 0.15; C 2.23 2.39 0.15; C -2.23 0.15 2.39; C 0.00 2.38 2.38"}, "the highest saddle for travel in all three dimensions, in r²SCAN": {"on a hop in which": "the guest moves 2.7 Å, an atom of C moves 2.24 Å and an atom of C moves 1.77 Å", "form": "The guest lies 1.52 Å from the nearest site, which is one of C.", "guest's nearest atoms' distances, Å": {"C": [2.05, 2.33, 2.33, 2.33], "Ta": [2.43, 2.43, 2.43, 2.62]}, "guest's Bader charge, e": 0.27, "guest's Bader volume, Å³": 15.2, "quanta of the guest's vibrations across the path, meV": [35, 35], "relaxation volume, Å³": 36.3, "strain energy of the fixed cell, eV": 0.98, "atoms around the guest (x y z from it, Å)": "C -1.18 1.18 1.18; C -0.95 -1.50 -1.50; C 1.50 -1.50 0.95; C 1.50 0.95 -1.50; Ta -1.17 -1.78 1.17; Ta -1.17 1.17 -1.78; Ta 1.78 1.17 1.17; Ta 1.51 -1.51 -1.51; Ta -3.22 0.93 0.93; Ta -0.93 0.93 3.22; Ta -0.93 3.22 0.93"}, "path": {"about": "These hops can be repeated without end, with any steps between forms that differ by under 0.35 Å, which are taken to have no barrier and aren't listed. Energies here are r²SCAN's with the quicker settings, which can be 0.1 eV or more off, over form A, which is the lowest. A form with no energy wasn't fully relaxed in DFT, and its shape may be a learned potential's.", "forms": {"A": {"energy, eV": 0.0, "form": "The guest is on a site of C, 0.22 Å from its centre. Site with no atom of its own within 0.7 Å: C (2.9 Å from the guest). An atom of C (2.9 Å from the guest) lies off the sites, or shares one. An atom of C (2.9 Å from the guest) lies off the sites, or shares one.", "guest's nearest atoms' distances, Å": {"Ta": [2.58, 2.58, 2.6, 2.6, 2.69, 2.69], "C": [2.93, 2.93, 3.08, 3.08, 3.08, 3.08, 3.26, 3.26, 3.27, 3.27, 3.27, 3.27]}}, "B": {"energy, eV": null, "form": "The guest is on a site of C, 0.16 Å from its centre. An atom of C (2.9 Å from the guest) lies off the sites, or shares one.", "guest's nearest atoms' distances, Å": {"Ta": [2.57, 2.58, 2.59, 2.63, 2.63, 2.67], "C": [2.88, 2.88, 2.93, 3.13, 3.13, 3.13, 3.19, 3.2, 3.23, 3.23, 3.24, 3.31, 3.31]}}, "C": {"energy, eV": null, "form": "The guest is on a site of C, 0.22 Å from its centre. An atom of C (2.5 Å from the guest) lies off the sites, or shares one.", "guest's nearest atoms' distances, Å": {"C": [2.45, 2.97, 2.98, 2.98, 3.08, 3.08], "Ta": [2.55, 2.55, 2.57, 2.61, 2.71, 2.72]}}, "D": {"energy, eV": null, "form": "The guest is on a site of C, 0.37 Å from its centre. An atom of C (2.1 Å from the guest) lies off the sites, or shares one.", "guest's nearest atoms' distances, Å": {"C": [2.13], "Ta": [2.48, 2.53, 2.64, 2.69, 2.7, 2.76]}}}, "hops": [{"from": "A", "to": "B", "top, eV": null, "note": "No saddle was shown to join these forms. The path is a learned potential's or a straight one, which DFT checked only by single points."}, {"from": "B", "to": "A", "top, eV": null, "note": "No saddle was shown to join these forms. The path is a learned potential's or a straight one, which DFT checked only by single points."}, {"from": "A", "to": "C", "top, eV": null, "note": "No saddle was shown to join these forms. The path is a learned potential's or a straight one, which DFT checked only by single points."}, {"from": "C", "to": "D", "in which": "the guest moves 2.7 Å, an atom of C moves 2.24 Å and an atom of C moves 1.77 Å", "top, eV": 5.3}, {"from": "D", "to": "C", "in which": "the guest moves 2.7 Å, an atom of C moves 2.24 Å and an atom of C moves 1.77 Å", "top, eV": 5.3}, {"from": "C", "to": "A", "top, eV": null, "note": "No saddle was shown to join these forms. The path is a learned potential's or a straight one, which DFT checked only by single points."}]}, "notes_on_the_results": {"doubts": ["The fixed cell holds 0.83 eV of strain with the lowest interstitial, and in a larger one its energy would probably be lower by half of that or more.", "The fixed cell holds 0.98 eV of strain with the highest saddle, and in a larger one its energy would probably be lower by half of that or more.", "So high a barrier has many rival paths, and may be too high."]}, "run_times": ["a perfect crystal, relaxed in r²SCAN in VASP, 4 runs (1 to 2 atoms): 60 to 200 s each on 32 vCPUs (AMD EPYC).", "a perfect crystal, relaxed in PBEsol in VASP, 3 runs (1 to 2 atoms): 45 to 65 s each on 32 vCPUs (AMD EPYC, Intel Xeon).", "a perfect crystal, relaxed in RPBE in VASP, 3 runs (1 to 2 atoms): 35 to 79 s each on 32 vCPUs (AMD EPYC, Intel Xeon).", "a perfect crystal, relaxed in r²SCAN+rVV10 in VASP, 3 runs (1 to 2 atoms): 43 to 73 s each on 32 vCPUs (AMD EPYC).", "a reference gas, relaxed in r²SCAN in VASP, with its vibrations, 3 runs (2 atoms): 191 to 381 s each on 16 vCPUs (AMD EPYC, Intel Xeon).", "a reference gas, relaxed in PBEsol in VASP, with its vibrations, 3 runs (2 atoms): 65 to 195 s each on 16 vCPUs (AMD EPYC).", "a reference gas, relaxed in RPBE in VASP, with its vibrations, 3 runs (2 atoms): 65 to 102 s each on 16 vCPUs (AMD EPYC).", "a reference gas, relaxed in r²SCAN+rVV10 in VASP, with its vibrations, 3 runs (2 atoms): 435 to 550 s each on 16 vCPUs (AMD EPYC, Intel Xeon).", "single points in r²SCAN and r²SCAN+rVV10 in VASP, with Bader charges by critic2, and r²SCAN's levels on the fine mesh, 3 runs (128 to 129 atoms): 3,525 to 5,983 s each on 32 vCPUs (AMD EPYC, Intel Xeon).", "a PBEsol single point in VASP, on the coarse mesh, 3 runs (128 to 129 atoms): 874 to 1,295 s each on 16 vCPUs (AMD EPYC).", "a RPBE single point in VASP, on the coarse mesh, 3 runs (128 to 129 atoms): 833 to 1,470 s each on 16 vCPUs (AMD EPYC, Intel Xeon).", "a search for forms and paths with the learned potential PET-OMat-S 1.0, which only proposes structures (129 atoms): 4,043 s on 8 vCPUs (AMD EPYC).", "a search for forms and paths with the learned potential PET-MAD-S 1.6, which only proposes structures (129 atoms): 3,636 s on 8 vCPUs (AMD EPYC).", "the choice of the next runs, with any further paths from the learned potential PET-OMat-S 1.0, 6 runs: 3 to 515 s each on 4 vCPUs (AMD EPYC, Intel Xeon).", "a r²SCAN single point in VASP, to screen a proposed structure, 24 runs (129 atoms): 550 to 1,259 s each on 16 vCPUs (AMD EPYC, Intel Xeon).", "a r²SCAN relaxation in VASP, with the guest's force constants, 2 runs (129 atoms): 2,320 to 2,344 s each on 32 vCPUs (AMD EPYC, Intel Xeon).", "a r²SCAN search for a saddle in VASP, with the guest's force constants and a descent to its ends (129 atoms): 20,020 s on 32 vCPUs (Intel Xeon).", "PBEsol single points in VASP, with and without spin, 2 runs (129 atoms): 1,676 to 1,873 s each on 16 vCPUs (AMD EPYC)."]}